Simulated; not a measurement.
{"property": "nucleation of a metal on a surface: a small cluster, flat against heaped", "metal": "Re", "atoms": 3, "substrate": "bare rutile TiO₂(110)", "series": ["Re clusters on bare rutile TiO₂(110), by the number of atoms", "Clusters of 3 atoms on bare rutile TiO₂(110), by the metal", "Clusters of 3 Re atoms, by the substrate"], "slab": "The slab was cut from the bulk crystal, with 3 trilayers, of which the lowest is held. Its back has split water, which stands in for the crystal below. Its cell has 126 atoms. Binding on this face swings with the number of layers. The slab's highest filled level lies in its lower half, about 0.3 eV inside the upper half's gap.", "method": "Plane-wave PAW DFT, with a dipole correction, a 2×2 k-mesh and 0.03 eV of Gaussian smearing, from which the energies are extrapolated to none. r²SCAN+rVV10 (cutoff 570 eV) chose the structures. PBEsol (510 eV) and rev-vdW-DF2 (510 eV) relaxed those again wherever they give a value, with no wider search. All are on r²SCAN+rVV10's lattice. In the DFT code each final energy had a search for lower electronic states with collinear spins, which doesn't try every magnetic order. There is no spin–orbit, zero-point or thermal term, and no vibrations were calculated. The free atom is in each method's lowest state, which needn't be the real atom's.", "search": "The learned potentials PET-MAD-S v1.6.0 and PET-OMat-S v1.0.0 (with D3) and a third one relaxed 370 random, grown and altered starts, and any that split or came within 4.3 Å of its periodic image was dropped. r²SCAN+rVV10 at 450 eV on a 1×1 k-mesh shifted off Γ began to relax 20 of their low structures, and went on with 6, of which 3 had the full settings. A potential also chose some of the relaxations' steps, but every structure here ends on DFT's own forces (at most 0.06 eV/Å, or 0.08 in the other relaxed methods).", "definitions": "A cluster is heaped if an atom sits on top of others, or stands over 1.2 Å above one and clearly further from the slab, so an upright one counts. Any other is called flat, and can be tilted, puckered or even three-dimensional. Either may be a saddle. One under which a bond of the slab has parted counts apart, as reacted. Reactions, alloying and defects weren't searched for. But for their difference, the energies are of the lower of flat and heaped, and a positive binding is a gain.", "known_errors": "This method missed our own marks against measurements. In r²SCAN+rVV10, dimers' binding on metals had a median error of 47% (0.09 eV; always guessing the measured median gives 34%), too strong in 6 of 14, with the right sign in 10 of 11 changes over 0.1 eV. Lone atoms' binding, nearly all on metals, had a median error of 26% (0.53 eV; always guessing the measured median gives 15%), too strong in 21 of 26, with the right sign in 48 of 62 changes over 0.1 eV. Whether the flat cluster of six is the lower gave the observed wetting in 50 of 59 pairs, and wrongly said 'wets' in 9 and 'does not wet' in 0, while guessing that metals alone are wetted gets 50. No nitride, silica or passivated face was among these. A search of twice the effort from another seed, on 25 random pairs of this sort, ended over 0.1 eV lower for 8 of 129 structures and as much higher for 1 (by at most 1.2 eV, or 11% of that one's binding against free atoms). It found 6 forms that the first hadn't, and missed 3. With a denser mesh (and a metal one layer thicker) or a wider sheet, the binding per atom of 12 clusters of four against free atoms moved by at most 0.09 eV (2%). Heaped less flat moved by at most 0.11 eV (10% of its mean size), but for one case whose new search missed the lowest heap, by 2.0 eV.", "doubts": ["Some of these results are doubtful; see the notes after them."], "note": "Its flat form's atoms differ in height by 1.1 Å, so that form isn't a level layer.", "energies_eV": {"heaped less flat, for the whole cluster (positive if flat is lower)": {"r²SCAN+rVV10": -0.43, "PBEsol": -0.44, "rev-vdW-DF2": -0.47}, "binding per atom, against lone adatoms": {"r²SCAN+rVV10": 1.96, "PBEsol": 1.92, "rev-vdW-DF2": 1.77}, "binding of the last atom, against a lone adatom": {"r²SCAN+rVV10": 2.72, "PBEsol": 2.67, "rev-vdW-DF2": 2.62}, "energy per atom over the bulk metal": {"r²SCAN+rVV10": 3.26, "PBEsol": 3.26, "rev-vdW-DF2": 3.1}, "binding per atom, against free atoms": {"r²SCAN+rVV10": 4.7, "PBEsol": 5.53, "rev-vdW-DF2": 4.99}}, "agreement_on_the_sign": {"heaped less flat, for the whole cluster (positive if flat is lower)": "all 3 methods agree", "binding per atom, against lone adatoms": "all 3 methods agree"}, "structures_in_r²SCAN+rVV10": {"surface_cell_ang": [[10.97, 0.0], [3.31, 10.46]], "flat": {"shape": "planar", "raised_atoms": 0, "distances_between_neighbours_ang": [2.25, 2.27, 2.83], "each_atom's_nearest_in_the_slab_ang": ["O 2.08, O 2.12, O 2.36", "O 1.97, O 1.98", "Ti 2.78"], "heights_over_the_clean_slab's_highest_atom_but_H_ang": [0.54, 0.51, 1.58], "largest_move_of_a_slab_atom_but_H_ang": 0.48, "bader_charge_e": 1.24, "atoms'_Hirshfeld_moments_muB": [0.8, 0.1, -0.1], "moment_of_the_cell_muB": 1.0, "highest_filled_and_lowest_empty_level_on_the_mesh_from_the_vacuum_eV": [-4.65, -4.35], "binding_within_the_cluster_lifted_off_and_frozen_eV": 6.43, "binding_of_that_frozen_cluster_to_the_slab_eV": 7.25, "distance_to_its_periodic_image_ang": 8.8, "atoms_from_its_middle_ang": ["Re 0.87 -1.21 -0.34", "Re 0.03 1.49 -0.37", "Re -0.90 -0.28 0.70"], "nearest_slab_atoms_ang": ["O -0.38 3.37 -0.76", "O -0.47 1.08 -2.24", "O 0.90 -3.21 -0.90", "O 1.02 -1.11 -2.45", "O 3.11 -1.63 -0.94", "Ti 1.59 0.75 -2.14", "Ti -0.98 -0.91 -2.00", "Ti -1.78 2.60 -2.05", "Ti 2.26 -2.68 -2.35", "O 1.94 2.79 -2.06", "O -2.91 1.74 -0.89", "O -1.49 -2.78 -2.04"]}, "heaped": {"shape": "planar", "raised_atoms": 1, "distances_between_neighbours_ang": [2.28, 2.28, 2.62], "each_atom's_nearest_in_the_slab_ang": ["O 2.09, O 2.16, O 2.20", "O 2.09, O 2.16, O 2.20", "Ti 3.60"], "heights_over_the_clean_slab's_highest_atom_but_H_ang": [0.51, 0.51, 2.28], "largest_move_of_a_slab_atom_but_H_ang": 0.47, "bader_charge_e": 1.23, "atoms'_Hirshfeld_moments_muB": [-0.2, -0.2, 1.2], "moment_of_the_cell_muB": 1.0, "highest_filled_and_lowest_empty_level_on_the_mesh_from_the_vacuum_eV": [-4.46, -4.28], "binding_within_the_cluster_lifted_off_and_frozen_eV": 6.42, "binding_of_that_frozen_cluster_to_the_slab_eV": 7.69, "distance_to_its_periodic_image_ang": 9.7, "atoms_from_its_middle_ang": ["Re -0.61 1.18 -0.59", "Re 0.94 -0.94 -0.59", "Re -0.33 -0.24 1.18"], "nearest_slab_atoms_ang": ["O -0.59 1.19 -2.68", "O 0.95 -0.92 -2.68", "O 0.83 -3.02 -1.15", "O -2.63 1.71 -1.15", "O 3.01 -1.45 -1.13", "O -0.47 3.31 -1.13", "Ti -1.04 -0.76 -2.31", "Ti 1.40 1.02 -2.34", "Ti 2.14 -2.56 -2.56", "Ti -1.80 2.81 -2.56"]}}, "lone_adatom": {"binding_against_the_free_atom_eV": {"r²SCAN+rVV10": 2.75, "PBEsol": 3.61, "rev-vdW-DF2": 3.21}, "in_r²SCAN+rVV10": {"each_atom's_nearest_in_the_slab_ang": ["O 1.77, O 1.78"], "heights_over_the_clean_slab's_highest_atom_but_H_ang": [0.85], "largest_move_of_a_slab_atom_but_H_ang": 0.51, "bader_charge_e": 1.19, "atoms'_Hirshfeld_moments_muB": [1.0], "moment_of_the_cell_muB": 0.6, "work_function_eV": 4.7}}, "free_atom's_unpaired_electrons": {"r²SCAN+rVV10": 5.0, "PBEsol": 5.0, "rev-vdW-DF2": 5.0, "HSE06+D3(BJ)": 5.0}, "bulk_metal_cohesive_energy_eV": {"r²SCAN+rVV10": 7.96, "PBEsol": 8.79, "rev-vdW-DF2": 8.08}, "clean_slab_in_r²SCAN+rVV10": {"band_edges_from_the_vacuum_on_a_2x2_mesh_through_Gamma_eV": [-7.53, -5.3]}, "other_runs": "Those of the lone adatom, the clean slab and the other references are in this pair's record of two atoms, and each smaller cluster's in its own.", "notes_on_the_results": {"doubts": ["With 1 Re a reacted structure lies lower in r²SCAN+rVV10, so the intact ones that the energies use are only metastable.", "The program questioned the state or energy of the lone adatom in HSE06+D3(BJ) (changed_filling, gap_may_close) and the heaped cluster of 2 in HSE06+D3(BJ) (dispersion_reference_change)."]}, "run_times": ["relaxations with a learned potential, and not DFT, 4 runs (129 atoms): 2 to 29 s each on one shared H100.", "search for a cluster's structures on the learned potential PET-MAD-S v1.6.0 (129 atoms): 1,431 s on 8 vCPUs (AMD EPYC).", "search for a cluster's structures on the learned potential PET-OMat-S v1.0.0 (129 atoms): 555 s on 8 vCPUs (Intel Xeon).", "r²SCAN+rVV10 points of a first look at a cluster, in the DFT code, 11 runs (129 atoms): 18 to 28 s each on one H100.", "r²SCAN+rVV10 points of a first look at a cluster (first steps chosen on PET-MAD-S v1.6.0, corrected to them), in the DFT code, 5 runs (129 atoms): 31 to 36 s each on one H100.", "r²SCAN+rVV10 points of a first look at a cluster (first steps chosen on PET-OMat-S v1.0.0, corrected to them), in the DFT code, 4 runs (129 atoms): 26 to 38 s each on one H100.", "r²SCAN+rVV10 points that relax a cluster, in the DFT code (129 atoms): 18 s on one H100.", "r²SCAN+rVV10 points that relax a cluster (first steps chosen on PET-MAD-S v1.6.0, corrected to them), in the DFT code, 2 runs (129 atoms): 39 to 51 s each on one H100.", "r²SCAN+rVV10 points that relax a cluster (first steps chosen on PET-OMat-S v1.0.0, corrected to them), in the DFT code, 3 runs (129 atoms): 26 to 70 s each on one H100.", "r²SCAN+rVV10 points that relax a cluster, with the search for lower states, in the DFT code (129 atoms): 58 s on one H100.", "r²SCAN+rVV10 points that relax a cluster, with the search for lower states (first steps chosen on PET-OMat-S v1.0.0, corrected to them), in the DFT code (129 atoms): 76 s on one H100.", "r²SCAN+rVV10 points that relax a cluster, with the search for lower states (first steps chosen on PET-MAD-S v1.6.0, corrected to them), in the DFT code (129 atoms): 88 s on one H100.", "PBEsol points that relax a cluster, with the search for lower states, in the DFT code (129 atoms): 33 s on one H100.", "rev-vdW-DF2 points that relax a cluster, with the search for lower states, in the DFT code (129 atoms): 46 s on one H100.", "r²SCAN+rVV10 single points of a cluster lifted off its slab, with the search for lower states, in the DFT code, 2 runs (3 atoms): 27 to 28 s each on one H100.", "PBEsol points that relax a cluster, with the search for lower states (first steps chosen on PET-OMat-S v1.0.0, corrected to them), in the DFT code (129 atoms): 75 s on one H100.", "rev-vdW-DF2 points that relax a cluster, with the search for lower states (first steps chosen on PET-OMat-S v1.0.0, corrected to them), in the DFT code (129 atoms): 68 s on one H100."]}